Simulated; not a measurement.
{"formula": "Mg5Ag2In4", "space_group": "Pbam", "property": "plasma frequency and Fermi velocity", "method": {"name": "r²SCAN", "program": "The DFT code and BoltzTraP2 26.3.1", "known_error": "In our tests on 28 metals, its plasma frequencies missed the measured ones by 13% in the median and were mostly too high, most of all in the magnets Fe and FeSn, at 1.7 and 2.6 times the measured."}, "notes": ["BoltzTraP2 interpolated the bands from 10336 irreducible k-points. The sums over the Fermi surface are at 300 K, without spin–orbit coupling. The plasma frequency is Drude's, unscreened. All electrons are taken to have one mean free path λ, which isn't calculated. Correlations that make electrons heavier are left out."], "values": {"plasma_frequency_eV": 6.01, "rms_fermi_velocity_1e5_m_per_s": 9.35, "resistivity_times_mean_free_path_1e-16_ohm_m2": 13.6, "lowest_plasma_frequency_eV": 5.11, "highest_plasma_frequency_eV": 7.09, "resistivity_times_mean_free_path_along_best_axis_1e-16_ohm_m2": 10.5, "resistivity_times_mean_free_path_along_worst_axis_1e-16_ohm_m2": 18.0}, "structure": {"cell": {"a": 7.85, "b": 17.66, "c": 3.372}, "sites": [["Mg", "2a", 0, 0, 0], ["Mg", "4g", 0.1299, 0.4247, 0], ["Mg", "4g", 0.2353, 0.2177, 0], ["Ag", "4h", 0.0255, 0.3058, 0.5], ["In", "4h", 0.083, 0.8513, 0.5], ["In", "4h", 0.2063, 0.5669, 0.5]], "relaxed_in": "r²SCAN", "starting_structure": "a guess, made by putting other elements into another crystal's structure, and relaxing or resizing it with learned potentials"}, "ground_state": {"method": "r²SCAN", "program": "dft", "energy_above_hull_meV_per_atom": 6, "magnetic_order": "none"}, "notes_on_the_results": {"notes": ["The plasma frequency is 7.09 eV along c, 5.66 along a and 5.11 along b, with a root mean square of 6.01. On their own k-mesh, these sums have 0.34 states per eV and atom at the Fermi level.", "The resistivity times λ is 10.5 × 10⁻¹⁶ Ω m² along c, 14.5 along a and 18.0 along b, with a harmonic mean of 13.6."]}, "run_times": {"this_property": ["r²SCAN single point with band energies, 29 runs (22 atoms, 108 k-points): from 16 s (bands at 96 k-points) to 2.9 min (bands at 861 k-points) on 16 vCPUs, summing to 42 min.", "BoltzTraP2, band interpolation and Boltzmann transport, 5 runs (22 atoms): from 9 s (13 bands, 45 irreducible k-points) to 24 s (13 bands, 1,440 irreducible k-points) on 4 vCPUs (AMD EPYC), summing to 72 s.", "BoltzTraP2, band interpolation and Boltzmann transport, 2 runs (22 atoms, 13 bands): 57 s (3,861 irreducible k-points) and 6.3 min (10,336 irreducible k-points) on 32 vCPUs.", "Together these used 15 vCPU-hours."]}}